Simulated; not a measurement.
{"material": "amorphous Si₅₉Sc₂₄Ta₁₂Sr₅ oxynitride with 8% N", "family": "silicate, aluminate and oxynitride glasses", "design": {"Al": 0, "Mg": 0, "Sr": 5, "La": 0, "Y": 0, "Sc": 24, "Ta": 12, "Ti": 0, "nitrogen": 8}, "nominal_atomic_percent": {"Si": 20.94, "Sc": 8.52, "Ta": 4.26, "Sr": 1.77, "O": 59.34, "N": 5.16}, "method": "One small cell of this glass, which a learned potential quenched from the melt. r²SCAN in the DFT code relaxed the atoms without spin, in a cell whose volume the potential had set, and HSE06 was run on the result. A gap lies between a cell's highest filled and lowest empty levels at Γ, so tail and defect states count. The formation energy is from the elements' crystals and O₂ and N₂ molecules, with no correction. The quench is many orders of magnitude faster than any real melt's, and the glass has no hydrogen or pores, so a deposited film may be denser or lighter. This composition may crystallise, unmix or lose nitrogen when it is really melted.", "check_against_measurements": "None of these values has been checked against measurements.", "atoms_in_the_cell": {"N": 4, "O": 48, "Sc": 7, "Si": 17, "Sr": 2, "Ta": 3}, "shows_crystalline_order": false, "formation_energy_ev_per_atom": -2.958, "r2scan_gap_ev": 3.433, "hse06_gap_ev": 4.429, "relaxation": {"converged": true, "steps": 11, "energy_change_ev": -0.181, "largest_force_left_ev_per_angstrom": 0.057}, "structure_from_the_learned_potential": {"cubic_cell_side_angstrom": 10.46, "positions_angstrom": {"N": [[8.549, 5.571, 7.117], [4.285, 9.654, 6.845], [6.471, 3.995, 1.007], [8.698, 6.255, 2.591]], "O": [[1.524, 9.449, 5.09], [9.972, 0.608, 4.666], [1.09, 3.883, 6.011], [7.078, 7.204, 10.113], [5.897, 0.99, 5.621], [3.405, 1.548, 2.565], [1.063, 0.49, 2.727], [6.106, 8.786, 4.792], [5.758, 2.949, 3.679], [1.112, 4.775, 9.782], [0.799, 2.355, 10.205], [6.677, 3.873, 6.272], [3.172, 1.306, 5.21], [8.905, 3.933, 3.806], [3.225, 4.707, 4.73], [2.572, 1.419, 8.098], [6.333, 0.562, 8.183], [3.039, 9.396, 2.708], [9.725, 7.722, 6.053], [7.433, 1.66, 10.371], [5.761, 0.13, 3.029], [7.948, 9.701, 9.79], [7.755, 8.86, 2.735], [4.709, 7.835, 8.887], [5.564, 5.734, 3.76], [9.381, 8.152, 0.808], [9.313, 7.691, 8.701], [4.774, 5.825, 0.032], [5.391, 10.316, 0.033], [2.385, 0.201, 0.383], [3.149, 6.834, 3.126], [2.096, 9.378, 8.403], [3.119, 4.512, 7.566], [5.266, 8.124, 2.258], [8.114, 0.125, 6.473], [9.109, 2.412, 6.429], [6.002, 5.744, 8.167], [3.138, 7.98, 0.567], [0.387, 5.552, 4.118], [4.003, 3.317, 10.265], [7.219, 3.524, 8.671], [7.248, 8.09, 7.16], [0.302, 0.455, 7.221], [3.914, 4.507, 2.149], [9.021, 3.802, 0.007], [1.979, 6.45, 6.336], [10.297, 8.592, 3.305], [0.266, 4.212, 1.846]], "Sc": [[1.07, 0.542, 9.208], [7.075, 2.041, 6.914], [2.536, 3.278, 9.026], [0.846, 7.362, 5.003], [9.579, 4.299, 5.781], [3.832, 9.445, 9.68], [6.949, 4.544, 3.045]], "Si": [[0.162, 3.809, 0.211], [8.693, 7.274, 7.203], [6.73, 0.325, 9.766], [4.816, 4.335, 0.741], [8.397, 8.16, 9.97], [8.996, 7.881, 2.376], [9.794, 5.076, 2.963], [7.482, 3.287, 10.314], [7.11, 4.784, 7.532], [2.54, 0.3, 1.979], [2.387, 4.875, 6.18], [9.536, 0.829, 6.241], [5.669, 6.686, 9.435], [6.227, 9.04, 3.193], [4.025, 5.465, 3.481], [0.481, 9.999, 3.928], [3.649, 8.017, 2.078]], "Sr": [[1.653, 2.939, 3.7], [2.185, 6.798, 8.871]], "Ta": [[6.195, 9.585, 6.525], [4.852, 1.443, 4.033], [2.628, 0.027, 6.662]]}}, "structure_relaxed_by_dft": {"cubic_cell_side_angstrom": 10.46, "positions_angstrom": {"N": [[8.541, 5.573, 7.089], [4.3, 9.654, 6.769], [6.463, 4.017, 1.007], [8.697, 6.268, 2.567]], "O": [[1.533, 9.413, 5.097], [9.993, 0.583, 4.719], [1.08, 3.838, 5.976], [7.068, 7.211, 10.101], [5.899, 0.986, 5.593], [3.413, 1.55, 2.563], [1.081, 0.482, 2.77], [6.194, 8.831, 4.77], [5.684, 2.976, 3.693], [1.121, 4.751, 9.785], [0.772, 2.333, 10.188], [6.698, 3.876, 6.251], [3.206, 1.3, 5.24], [8.874, 3.965, 3.786], [3.231, 4.699, 4.74], [2.573, 1.412, 8.081], [6.315, 0.557, 8.173], [3.113, 9.429, 2.749], [9.734, 7.74, 6.065], [7.401, 1.675, 10.351], [5.808, 0.165, 2.99], [7.925, 9.706, 9.774], [7.784, 8.892, 2.679], [4.693, 7.861, 8.903], [5.598, 5.743, 3.802], [9.389, 8.161, 0.776], [9.297, 7.697, 8.693], [4.761, 5.819, 10.448], [5.387, 10.308, 0.039], [2.365, 0.159, 0.419], [3.189, 6.851, 3.193], [2.138, 9.376, 8.403], [3.092, 4.492, 7.567], [5.298, 8.123, 2.288], [8.085, 0.109, 6.448], [9.075, 2.391, 6.428], [5.983, 5.776, 8.129], [3.146, 7.955, 0.638], [0.372, 5.548, 4.12], [3.975, 3.321, 10.292], [7.184, 3.549, 8.662], [7.253, 8.099, 7.16], [0.213, 0.441, 7.319], [3.93, 4.551, 2.16], [9.008, 3.805, 10.451], [1.917, 6.405, 6.346], [10.3, 8.588, 3.302], [0.254, 4.2, 1.838]], "Sc": [[1.106, 0.515, 9.18], [7.047, 2.054, 6.915], [2.525, 3.27, 9.038], [0.825, 7.344, 5.012], [9.548, 4.262, 5.774], [3.81, 9.417, 9.766], [6.946, 4.564, 3.029]], "Si": [[0.151, 3.789, 0.195], [8.699, 7.268, 7.205], [6.708, 0.331, 9.757], [4.805, 4.352, 0.74], [8.378, 8.17, 9.952], [9.01, 7.89, 2.345], [9.79, 5.09, 2.953], [7.464, 3.299, 10.299], [7.092, 4.801, 7.515], [2.547, 0.295, 2.005], [2.358, 4.846, 6.18], [9.518, 0.81, 6.275], [5.666, 6.705, 9.418], [6.267, 9.075, 3.163], [4.057, 5.474, 3.518], [0.483, 9.987, 3.954], [3.678, 8.025, 2.14]], "Sr": [[1.664, 2.963, 3.655], [2.276, 6.751, 8.897]], "Ta": [[6.243, 9.596, 6.503], [4.86, 1.432, 4.012], [2.671, 0.007, 6.645]]}}, "run_times": ["a learned potential's quench at 7 K/ps in LAMMPS, 4 melts to a run, 4 runs (400 atoms): 2,706 to 3,769 s each on 4 vCPUs (AMD EPYC, Intel Xeon).", "a learned potential's quench of 6 small cells in LAMMPS (81 atoms): 255 s on 4 vCPUs (AMD EPYC).", "r²SCAN relaxation, 6 runs (77 to 82 atoms): 57 to 88 s each on 16 vCPUs (Intel Xeon).", "r²SCAN single point, 6 runs (77 to 82 atoms): 6 to 17 s each on 16 vCPUs (AMD EPYC, Intel Xeon).", "HSE06 single point, 6 runs (77 to 82 atoms): 25 to 49 s each on 16 vCPUs (Intel Xeon)."]}